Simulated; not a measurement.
{"formula": "Y3MgAlS7", "space_group": "P6_3", "property": "phonon spectrum", "method": {"name": "harmonic phonons by finite displacements in r²SCAN", "program": "The DFT code for the forces and phonopy 4.13 for the interpolation, with our own scripts for the force constants and sums", "known_error": "In our tests of r²SCAN on insulators without moments, the highest optical frequency at Γ, without any longitudinal shift, was typically 1.3% from the measured one (91 crystals) and the entropy at 298 K 1.2% (62), with nine in ten within about 6 and 4%, but one soft polar mode was 30% too low."}, "notes": ["The force constants are from frozen waves at 4 distinct wavevectors, on a superlattice that is at least 12 Å across.", "The LO–TO splitting is from Born charges and ε∞ found by perturbation theory with r²SCAN.", "The optical frequencies at Γ are without the shift of the longitudinal modes.", "The sums over the modes are given whether or not the crystal survives to each temperature, and leave out anharmonicity and thermal expansion.", "An instability between the calculated wavevectors could be missed, as could a weak one to a uniform strain.", "The Debye temperature is that of a Debye spectrum with the same mean frequency, and can lie far from the usual one, which rests on the sound waves.", "The dispersion's lines are in the reciprocal axes of the conventional cell, and run from Γ up to the wave that doubles the primitive cell. A point with * is interpolated, which is least sure for the lowest branches, and can make a real mode imaginary. At ζ = 0 the longitudinal modes have their shift for that direction.", "The remaining notes are on the crystal's structure and ground state.", "The gap in r²SCAN is typically 20 to 30% too narrow, by our tests."], "structure": {"cell": {"a": 9.7, "c": 6.163}, "sites": [["Y", "6c", 0.1521, 0.3811, 0], ["Mg", "2a", 0, 0, 0.3305], ["Al", "2b", "1/3", "2/3", 0.4237], ["S", "2b", "1/3", "2/3", 0.7867], ["S", "6c", 0.0937, 0.5734, 0.2677], ["S", "6c", 0.1054, 0.2428, 0.5907]], "relaxed_in": "r²SCAN", "starting_structure": "a guess, made by putting other elements into another crystal's structure, and relaxing or resizing it with learned potentials"}, "values": {"has_imaginary_modes": false, "highest_frequency_cm-1": 499, "optical_frequencies_at_gamma_cm-1": [64, 84, 91, 91, 100, 100, 111, 112, 112, 114, 114, 120, 120, 120, 147, 147, 156, 156, 165, 170, 170, 175, 181, 186, 186, 186, 204, 208, 208, 211, 211, 216, 223, 223, 224, 225, 225, 232, 242, 242, 242, 242, 248, 256, 256, 257, 257, 257, 274, 276, 276, 279, 279, 280, 291, 291, 304, 308, 348, 348, 350, 361, 373, 437, 437, 453, 453, 474, 479], "highest_longitudinal_frequency_at_gamma_cm-1": 499, "frequencies_at_zone_boundary_cm-1": {"M": [54, 56, 63, 64, 79, 84, 88, 94, 98, 98, 106, 108, 113, 119, 120, 125, 131, 134, 153, 156, 158, 164, 165, 176, 180, 181, 187, 188, 195, 198, 200, 206, 208, 209, 218, 219, 225, 226, 230, 232, 234, 236, 242, 246, 246, 248, 251, 253, 259, 263, 272, 273, 277, 277, 281, 284, 290, 301, 302, 304, 312, 347, 355, 357, 364, 365, 437, 452, 455, 457, 476, 478], "L": [70, 70, 81, 81, 85, 85, 87, 87, 97, 97, 104, 104, 117, 117, 128, 128, 137, 137, 154, 154, 161, 161, 172, 172, 175, 175, 188, 188, 192, 192, 200, 200, 208, 208, 212, 212, 215, 215, 223, 223, 231, 231, 244, 244, 248, 248, 258, 258, 261, 261, 268, 268, 284, 284, 301, 301, 304, 304, 308, 308, 313, 313, 337, 337, 370, 370, 445, 445, 446, 446, 489, 489], "A": [71, 71, 77, 77, 80, 80, 85, 85, 88, 88, 119, 119, 122, 122, 122, 122, 140, 140, 155, 155, 155, 155, 174, 174, 174, 174, 176, 176, 195, 195, 197, 197, 203, 203, 216, 216, 221, 221, 234, 234, 235, 235, 242, 242, 245, 245, 256, 256, 260, 260, 274, 274, 283, 283, 298, 298, 301, 301, 309, 309, 311, 311, 343, 343, 370, 370, 445, 445, 445, 445, 492, 492]}, "dispersion_cm-1": {"(ζ, 0, 0)": {"ζ = 0": [0, 0, 0, 64, 84, 91, 91, 100, 101, 111, 112, 112, 114, 117, 119, 120, 120, 147, 148, 156, 156, 165, 170, 175, 181, 182, 186, 186, 186, 204, 208, 211, 211, 216, 219, 223, 224, 225, 225, 231, 232, 242, 242, 242, 243, 248, 256, 256, 257, 257, 274, 274, 276, 276, 279, 280, 291, 291, 304, 308, 313, 348, 350, 358, 361, 373, 437, 453, 453, 458, 474, 479], "ζ = 1/4*": [32, 34, 50, 66, 81, 88, 89, 93, 99, 103, 106, 111, 115, 117, 120, 123, 125, 146, 151, 155, 157, 166, 167, 176, 180, 183, 184, 187, 188, 200, 207, 208, 209, 215, 218, 220, 224, 226, 230, 231, 233, 240, 243, 243, 245, 246, 253, 255, 258, 259, 272, 274, 276, 279, 281, 282, 290, 295, 303, 307, 313, 347, 353, 356, 362, 370, 437, 452, 454, 458, 475, 479], "ζ = 1/2": [54, 56, 63, 64, 79, 84, 88, 94, 98, 98, 106, 108, 113, 119, 120, 125, 131, 134, 153, 156, 158, 164, 165, 176, 180, 181, 187, 188, 195, 198, 200, 206, 208, 209, 218, 219, 225, 226, 230, 232, 234, 236, 242, 246, 246, 248, 251, 253, 259, 263, 272, 273, 277, 277, 281, 284, 290, 301, 302, 304, 312, 347, 355, 357, 364, 365, 437, 452, 455, 457, 476, 478]}, "(ζ, ζ, 0)": {"ζ = 0": [0, 0, 0, 64, 84, 91, 91, 100, 101, 111, 112, 112, 114, 117, 119, 120, 120, 147, 148, 156, 156, 165, 170, 175, 181, 182, 186, 186, 186, 204, 208, 211, 211, 216, 219, 223, 224, 225, 225, 231, 232, 242, 242, 242, 243, 248, 256, 256, 257, 257, 274, 274, 276, 276, 279, 280, 291, 291, 304, 308, 313, 348, 350, 358, 361, 373, 437, 453, 453, 458, 474, 479], "ζ = 1/3*": [59, 65, 65, 70, 75, 75, 88, 88, 98, 102, 102, 103, 121, 121, 121, 124, 139, 139, 140, 155, 159, 159, 172, 175, 175, 184, 184, 191, 195, 195, 203, 203, 208, 217, 218, 218, 222, 222, 230, 233, 233, 235, 242, 246, 246, 249, 251, 251, 259, 269, 272, 272, 277, 277, 281, 281, 299, 299, 300, 302, 314, 350, 350, 359, 363, 363, 437, 453, 453, 457, 477, 477], "ζ = 1/2": [54, 56, 63, 64, 79, 84, 88, 94, 98, 98, 106, 108, 113, 119, 120, 125, 131, 134, 153, 156, 158, 164, 165, 176, 180, 181, 187, 188, 195, 198, 200, 206, 208, 209, 218, 219, 225, 226, 230, 232, 234, 236, 242, 246, 246, 248, 251, 253, 259, 263, 272, 273, 277, 277, 281, 284, 290, 301, 302, 304, 312, 347, 355, 357, 364, 365, 437, 452, 455, 457, 476, 478]}, "(0, 0, ζ)": {"ζ = 0": [0, 0, 0, 64, 84, 91, 91, 100, 100, 111, 112, 112, 114, 114, 120, 120, 125, 147, 147, 156, 156, 165, 170, 170, 181, 181, 186, 186, 194, 208, 208, 211, 211, 211, 216, 223, 223, 225, 225, 225, 232, 242, 242, 242, 242, 248, 256, 256, 257, 257, 272, 276, 276, 279, 279, 280, 291, 291, 296, 308, 332, 348, 348, 350, 365, 373, 437, 437, 453, 453, 479, 499], "ζ = 1/4*": [45, 45, 69, 76, 81, 83, 87, 91, 91, 100, 104, 111, 115, 118, 121, 122, 144, 151, 156, 156, 157, 160, 166, 167, 169, 180, 181, 183, 189, 196, 207, 208, 209, 213, 218, 219, 220, 223, 228, 233, 234, 239, 239, 239, 246, 248, 252, 258, 261, 261, 268, 271, 273, 279, 281, 290, 296, 301, 305, 305, 333, 335, 337, 350, 368, 371, 439, 439, 450, 450, 484, 497], "ζ = 1/2": [71, 71, 77, 77, 80, 80, 85, 85, 88, 88, 119, 119, 122, 122, 122, 122, 140, 140, 155, 155, 155, 155, 174, 174, 174, 174, 176, 176, 195, 195, 197, 197, 203, 203, 216, 216, 221, 221, 234, 234, 235, 235, 242, 242, 245, 245, 256, 256, 260, 260, 274, 274, 283, 283, 298, 298, 301, 301, 309, 309, 311, 311, 343, 343, 370, 370, 445, 445, 445, 445, 492, 492]}}, "density_of_states": {"bin_width_cm-1": 25, "percent_of_modes": [0, 1, 4, 9, 8, 4, 8, 8, 11, 10, 9, 6, 6, 3, 4, 0, 0, 4, 2, 3]}, "mean_frequency_cm-1": 225, "mean_frequency_by_element_cm-1": {"Y": 133, "Mg": 266, "Al": 339, "S": 242}, "debye_temperature_of_the_mean_frequency_K": 432, "widest_gap_cm-1": 64, "branch_groups": [{"branches": 66, "range_cm-1": [0, 373], "kinetic_energy_percent": {"S": 60, "Y": 27}}, {"branches": 4, "range_cm-1": [437, 458], "kinetic_energy_percent": {"Al": 55, "S": 43}}, {"branches": 2, "range_cm-1": [475, 499], "kinetic_energy_percent": {"Al": 62, "S": 38}}], "zero_point_energy_meV_per_atom": 41.9, "vibrational_free_energy_meV_per_atom": {"50 K": 42, "100 K": 39, "200 K": 25, "298 K": 1, "600 K": -113, "1000 K": -322}, "vibrational_entropy_J_per_K_mol_atoms": {"50 K": 2.0, "100 K": 7.7, "200 K": 18.9, "298 K": 27.4, "600 K": 43.8, "1000 K": 56.3}, "isochoric_heat_capacity_J_per_K_mol_atoms": {"50 K": 4.6, "100 K": 12.2, "200 K": 19.8, "298 K": 22.3, "600 K": 24.2, "1000 K": 24.7}, "isochoric_specific_heat_at_298_K_J_per_g_K": 0.493, "mean_on_site_force_constant_N_per_m": {"Y": 115, "Mg": 110, "Al": 217, "S": 125}, "rms_displacement_along_one_axis_at_298_K_Å": {"Y": 0.091, "Mg": 0.088, "Al": 0.087, "S": 0.087}, "rms_displacement_along_one_axis_at_0_K_Å": {"Y": 0.042, "Mg": 0.055, "Al": 0.051, "S": 0.051}, "rms_displacement_by_axis_at_298_K_Å": {"Y": {"c": 0.09, "perpendicular to c": 0.092}, "Mg": {"c": 0.084, "perpendicular to c": 0.09}, "Al": {"c": 0.076, "perpendicular to c": 0.092}, "S": {"c": 0.086, "perpendicular to c": 0.088}}}, "ground_state": {"method": "r²SCAN", "program": "dft", "energy_above_hull_meV_per_atom": 18, "magnetic_order": "none"}, "notes_on_the_results": {"notes": ["The zone's boundary is listed only where a wave doubles the cell. The softest mode there has 65% of its kinetic energy on Y and 30% on S, and moves the atoms mostly perpendicular to c. Y moves furthest."]}, "run_times": {"this_property": ["r²SCAN single point (24 atoms, 72 k-points): 30 s on 4 vCPUs (AMD EPYC).", "r²SCAN single point, 108 runs: from 17 s (24 atoms, 72 k-points) to 54 s (48 atoms, 36 k-points) on 16 vCPUs (AMD EPYC), summing to 65 min.", "r²SCAN DFPT permittivity and Born charges with their ground state (24 atoms, 36 k-points, further k-points of its own for the field's response): 23 s on 16 vCPUs (AMD EPYC).", "phonopy, phonon spectrum and thermal properties from given force constants (24 atoms): 5 s on 4 vCPUs (AMD EPYC).", "phonopy, phonon density of states from given force constants (24 atoms): 3 s on 4 vCPUs (AMD EPYC).", "phonopy, phonon dispersion from given force constants (24 atoms): 1 s on 4 vCPUs (AMD EPYC).", "Together these used 17 vCPU-hours."]}}